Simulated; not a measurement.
{"material": "I4/mmm BaO₂(001) on R-3m Ba₃As₂O₈(01-12)", "family": "junctions of semiconductors and insulators", "design": {"substrate": "Ba3As2O8", "film": "BaO2", "fit": 1}, "method": "One abrupt interface between two stoichiometric slabs in vacuum, at 0 K, with the film strained to the substrate. Indices are on the axes of each space group's standard setting. Each crystal was relaxed beforehand in r²SCAN+rVV10 in VASP. The learned potential PET-MAD ranked its faces and endings, and with D3 chose the arrangement, and but for magnetic metals and some other magnets set the film's thinning and inner displacements and each slab's far face, which DFT holds as they are. r²SCAN+rVV10 in our DFT code (PAW, 480 eV, dipole correction) relaxed up to 6 Å on each side of the interface, and the same atoms of each slab alone, for up to three pairs of endings. The values are those of the pair with the highest work of separation less the cost of its two cuts, which is the potential's less what the bare slabs gain in DFT. Band edges are those of the unstrained bulk crystals in HSE06, plus any spin–orbit shift from r²SCAN in VASP, lined up by the atoms' potentials in each slab's middle, and followed to the interface along any field there.", "check_against_measurements": {"summary": "The valence offsets were compared with published measurements on 103 pairs, whatever face was measured, and the conduction offsets on 40, many of them derived from measured gaps. They were 0.91 and 0.93 eV off (root mean square). Half of the valence offsets were within 0.38 eV, but 19 missed by over 1 eV, and the worst by 3.9 eV. Sorted afterwards, those with a face that is said to be made neutral by a partly filled plane, or with a warning of a field, did no better than predicting no change, and those with a gap of over 6 eV were about 1.2 eV off. The work and the dipole are unchecked. About a fifth of the library was added after this comparison: most of its magnets, ordered alloys and semimetals, every crystal of over 24 atoms, and those with Pr, Nd or a noble gas.", "properties": {"valence offset": {"bar": "missed, with a mean error in a change of 0.92 eV, against a bar of 0.35 and 1.76 for predicting no change", "least_change_taken_as_resolved": "0.95 eV"}, "conduction offset": {"bar": "missed, with a mean error in a change of 0.70 eV, against a bar of 0.35 and 1.42 for predicting no change", "least_change_taken_as_resolved": "0.95 eV"}}}, "known_limit": "Our DFT code often warns that a k-mesh, which is shifted off Γ, lacks the crystal's symmetry. For 107 bulk crystals with that warning, the HSE06 gaps were within 0.1 eV of VASP's. Its effect on the slabs is untested.", "warnings": ["Nothing tests how far the two crystals would react in time, or whether this interface could be grown. Other faces, endings or oxygen contents can give very different values."], "substrate": {"formula": "Ba3As2O8", "space_group": "R-3m", "lattice_lengths_A": [5.752, 5.752, 21.204], "face": "(01-12)", "cells_in_the_ending": 1, "outer_planes_before_relaxing": "BaO, O at 0.5 Å, As at 1.2 Å, BaO₄ at 2.0 Å", "on_the_relaxed_bare_face": "each element's outermost atom lies at a depth of 0.0 Å for O, 0.5 Å for Ba and 1.2 Å for As", "hse06_gap_eV": 6.27, "r2scan_rvv10_gap_without_spin_orbit_coupling_eV": 5.1, "spin_orbit_coupling_included": true, "bare_ionisation_energy_eV": 6.98, "bare_electron_affinity_eV": 0.71}, "film": {"formula": "BaO2", "space_group": "I4/mmm", "lattice_lengths_A": [3.79, 3.79, 6.813], "face": "(001)", "cells_in_the_ending": 1, "outer_planes_before_relaxing": "O, Ba at 0.7 Å, O at 1.5 Å", "on_the_relaxed_bare_face": "each element's outermost atom lies at a depth of 0.0 Å for O and 0.8 Å for Ba", "note": "The lattice lengths are the unstrained crystal's, and the bare levels the strained film's.", "hse06_gap_eV": 3.86, "r2scan_rvv10_gap_without_spin_orbit_coupling_eV": 2.68, "spin_orbit_coupling_included": true, "bare_ionisation_energy_eV": 5.6, "bare_electron_affinity_eV": 1.74}, "fit": "6 cells of BaO₂(001) on 2 of Ba₃As₂O₈(01-12), with [100] along [01-1-1], in 89.8 Å² and 212 atoms; the film is strained by +3.0% and +1.2% in the plane and −0.6% along its normal", "values": {"valence_offset_eV": 1.68, "conduction_offset_eV": -0.73, "work_of_separation_J_per_m2": 0.57, "shortest_distance_across_A": 2.56, "interface_dipole_eV": 0.3, "alignment": "straddling (type I), with the lower conduction edge in BaO₂ and the higher valence edge in BaO₂"}, "standard_errors": {}, "definitions": {"valence_offset_eV": "The film's valence edge less the substrate's.", "conduction_offset_eV": "The film's conduction edge less the substrate's.", "work_of_separation_J_per_m2": "The energy to part the interface into two relaxed slabs, with the film still strained.", "shortest_distance_across_A": "The shortest distance between an atom of the substrate and one of the film.", "interface_dipole_eV": "How far joining raises the film's levels against the substrate's, from where a common vacuum level puts them."}, "search": ["the learned potential PET-MAD, with D3's dispersion, relaxed 32 placings, and has a work of separation of 0.59 J/m² for this one", "Ba₃As₂O₈ ends, before relaxing and in one cell of its face, in BaO, O at 0.5 Å, As at 1.2 Å, BaO₄ at 2.0 Å", "BaO₂ ends, before relaxing and in one cell of its face, in O, Ba at 0.7 Å, O at 1.5 Å"], "other_endings": [], "bonding": "shortest distance across 2.56 Å (O–Ba, the film's atom first); contacts within 1.17 times their covalent radii and 0.7 Å of both atoms' shortest: O–Ba 3.3 per nm² at 2.56–3.06 Å, Ba–O 4.5 per nm² at 2.70–2.82 Å, Ba–Ba 2.2 per nm² at 3.38–5.00 Å", "structure": {"cell_A": [[0.0, 7.809, 0.0], [-11.504, 0.0, 0.0], [0.0, 0.0, 51.2]], "symbols": "O Ba O As O O Ba O O As O Ba O O Ba O As O O Ba O O As O Ba O O Ba O As O O Ba O O As O Ba O O Ba O As O O Ba O O As O Ba O O Ba O As O O Ba O O As O Ba O O Ba O As O O Ba O O As O Ba O O Ba O As O O Ba O O As O Ba O O Ba O As O O Ba O O As O Ba O O Ba O O Ba O O Ba O O Ba O O Ba O O Ba O O Ba O O Ba O O Ba O O Ba O O Ba O O Ba O O Ba O O Ba O O Ba O O Ba O O Ba O O Ba O O Ba O O Ba O O Ba O O Ba O O Ba O O Ba O O Ba O O Ba O O Ba O O Ba O O Ba O O Ba O O Ba O O Ba O O Ba O O Ba O O Ba O O Ba O", "substrate_atoms": 104, "positions_from_the_learned_potential_A": [[-5.76, 6.04, 6.56], [-2.88, 5.35, 7.08], [-5.76, 1.01, 7.34], [-5.76, 7.21, 7.78], [-4.3, 3.78, 8.65], [-1.45, 3.78, 8.65], [-2.87, 1.48, 8.8], [-1.41, 6.94, 8.76], [-4.35, 6.94, 8.76], [-5.75, 3.59, 9.51], [-11.5, 2.08, 10.29], [-2.87, 5.32, 10.63], [-5.75, 4.79, 10.73], [-2.88, 0.26, 11.18], [-5.75, 7.52, 11.31], [-2.88, 2.97, 11.67], [-2.88, 1.45, 12.39], [-1.49, 5.88, 13.1], [-4.26, 5.88, 13.1], [-5.75, 3.57, 13.23], [-4.26, 1.27, 13.36], [-1.49, 1.27, 13.36], [-2.88, 5.69, 14.07], [-2.88, 4.16, 14.79], [-5.75, 7.44, 15.08], [-2.88, 6.9, 15.27], [-5.75, 2.36, 15.69], [-2.88, 1.83, 15.88], [-5.75, 5.1, 16.18], [-5.75, 3.57, 16.9], [-4.36, 0.19, 17.6], [-1.39, 0.19, 17.6], [-2.88, 5.69, 17.74], [-1.39, 3.39, 17.87], [-4.36, 3.39, 17.87], [-5.75, 0.0, 18.58], [-11.49, 6.29, 19.29], [-2.84, 1.74, 19.64], [-5.77, 1.21, 19.79], [-2.93, 4.47, 20.21], [-5.75, 3.94, 20.31], [-2.99, 7.21, 20.71], [-2.9, 5.68, 21.42], [-1.49, 2.28, 22.09], [-4.24, 2.08, 22.37], [-5.79, 7.69, 22.08], [-4.31, 5.44, 22.33], [-1.44, 5.52, 22.24], [-2.74, 2.0, 23.22], [-2.44, 0.49, 23.91], [-0.08, 4.02, 23.89], [-2.74, 3.28, 24.32], [-0.0, 6.04, 6.56], [-8.63, 5.35, 7.08], [-0.01, 1.01, 7.34], [-0.0, 7.21, 7.78], [-10.06, 3.78, 8.65], [-7.2, 3.78, 8.65], [-8.63, 1.48, 8.8], [-7.16, 6.94, 8.76], [-10.1, 6.94, 8.76], [-0.0, 3.59, 9.51], [-5.75, 2.08, 10.29], [-8.63, 5.32, 10.63], [-0.0, 4.79, 10.73], [-8.63, 0.26, 11.18], [-11.5, 7.52, 11.31], [-8.63, 2.97, 11.67], [-8.63, 1.45, 12.39], [-7.24, 5.88, 13.1], [-10.02, 5.88, 13.1], [-11.5, 3.57, 13.23], [-10.02, 1.27, 13.36], [-7.24, 1.27, 13.36], [-8.63, 5.69, 14.07], [-8.63, 4.16, 14.79], [-11.5, 7.44, 15.08], [-8.63, 6.9, 15.27], [-11.5, 2.36, 15.69], [-8.63, 1.83, 15.88], [-11.5, 5.1, 16.18], [-11.5, 3.57, 16.9], [-10.12, 0.19, 17.6], [-7.14, 0.19, 17.6], [-8.63, 5.69, 17.74], [-7.14, 3.39, 17.87], [-10.12, 3.39, 17.87], [-11.5, 0.0, 18.58], [-5.75, 6.3, 19.33], [-8.66, 1.72, 19.66], [-11.5, 1.19, 19.79], [-8.55, 4.48, 20.23], [-11.48, 3.95, 20.35], [-8.46, 7.2, 20.85], [-8.58, 5.63, 21.5], [-7.25, 2.04, 22.76], [-9.93, 2.29, 22.04], [-11.47, 7.8, 22.25], [-10.06, 5.48, 22.28], [-7.16, 5.36, 22.4], [-8.86, 2.02, 23.36], [-9.34, 0.53, 24.0], [-5.54, 3.89, 23.95], [-9.09, 3.3, 24.44], [-6.04, 7.54, 44.64], [-7.96, 5.58, 43.88], [-9.87, 3.64, 43.14], [-7.96, 5.59, 41.27], [-9.88, 3.63, 40.53], [-7.95, 5.59, 39.79], [-6.03, 7.55, 37.9], [-7.95, 5.59, 37.15], [-9.87, 3.64, 36.41], [-7.95, 5.59, 34.51], [-9.87, 3.64, 33.77], [-7.95, 5.59, 33.02], [-6.03, 7.55, 31.13], [-7.99, 5.62, 30.38], [-9.88, 3.65, 29.65], [-7.93, 5.63, 27.79], [-9.73, 3.59, 27.02], [-7.86, 5.55, 26.3], [-2.2, 7.54, 44.64], [-4.12, 5.58, 43.88], [-6.04, 3.64, 43.14], [-4.12, 5.59, 41.27], [-6.04, 3.63, 40.53], [-4.12, 5.59, 39.79], [-2.2, 7.55, 37.9], [-4.12, 5.59, 37.15], [-6.03, 3.64, 36.41], [-4.12, 5.59, 34.51], [-6.03, 3.64, 33.77], [-4.12, 5.59, 33.02], [-2.2, 7.55, 31.13], [-4.08, 5.6, 30.37], [-6.02, 3.66, 29.68], [-4.14, 5.58, 27.63], [-6.1, 3.59, 27.31], [-4.32, 5.45, 26.15], [-9.87, 7.54, 44.64], [-0.29, 5.58, 43.88], [-2.2, 3.64, 43.14], [-0.29, 5.59, 41.27], [-2.21, 3.63, 40.53], [-0.28, 5.59, 39.79], [-9.87, 7.55, 37.9], [-0.28, 5.59, 37.15], [-2.2, 3.64, 36.41], [-0.28, 5.59, 34.51], [-2.2, 3.64, 33.77], [-0.28, 5.59, 33.02], [-9.87, 7.55, 31.13], [-0.28, 5.61, 30.3], [-2.21, 3.66, 29.64], [-0.3, 5.69, 27.5], [-2.31, 3.61, 26.96], [-0.27, 5.5, 26.02], [-6.04, 3.63, 44.64], [-7.96, 1.67, 43.88], [-9.87, 7.54, 43.14], [-7.96, 1.69, 41.27], [-9.88, 7.54, 40.53], [-7.95, 1.69, 39.79], [-6.03, 3.64, 37.9], [-7.95, 1.69, 37.15], [-9.87, 7.55, 36.41], [-7.95, 1.69, 34.51], [-9.87, 7.55, 33.77], [-7.95, 1.69, 33.02], [-6.03, 3.64, 31.13], [-7.98, 1.64, 30.42], [-9.9, 7.54, 29.64], [-7.91, 1.62, 27.9], [-9.78, 7.6, 26.63], [-7.8, 1.68, 26.43], [-2.2, 3.63, 44.64], [-4.12, 1.67, 43.88], [-6.04, 7.54, 43.14], [-4.12, 1.69, 41.27], [-6.04, 7.54, 40.53], [-4.12, 1.69, 39.79], [-2.2, 3.64, 37.9], [-4.12, 1.69, 37.15], [-6.03, 7.55, 36.41], [-4.12, 1.69, 34.51], [-6.03, 7.55, 33.77], [-4.12, 1.69, 33.02], [-2.2, 3.64, 31.13], [-4.08, 1.65, 30.39], [-6.0, 7.51, 29.66], [-4.16, 1.66, 27.79], [-6.03, 7.51, 27.07], [-4.29, 1.73, 26.31], [-9.87, 3.63, 44.64], [-0.29, 1.67, 43.88], [-2.2, 7.54, 43.14], [-0.29, 1.69, 41.27], [-2.21, 7.54, 40.53], [-0.28, 1.69, 39.79], [-9.87, 3.64, 37.9], [-0.28, 1.69, 37.15], [-2.2, 7.55, 36.41], [-0.28, 1.69, 34.51], [-2.2, 7.55, 33.77], [-0.28, 1.69, 33.02], [-9.87, 3.64, 31.13], [-0.28, 1.66, 30.3], [-2.2, 7.53, 29.64], [-0.31, 1.72, 27.61], [-2.21, 7.64, 26.56], [-0.25, 1.81, 26.12]], "relaxed_positions_A": [[-5.76, 6.04, 6.56], [-2.88, 5.35, 7.08], [-5.76, 1.01, 7.34], [-5.76, 7.21, 7.78], [-4.3, 3.78, 8.65], [-1.45, 3.78, 8.65], [-2.87, 1.48, 8.8], [-1.41, 6.94, 8.76], [-4.35, 6.94, 8.76], [-5.75, 3.59, 9.51], [-11.5, 2.08, 10.29], [-2.87, 5.32, 10.63], [-5.75, 4.79, 10.73], [-2.88, 0.26, 11.18], [-5.75, 7.52, 11.31], [-2.88, 2.97, 11.67], [-2.88, 1.45, 12.39], [-1.49, 5.88, 13.1], [-4.26, 5.88, 13.1], [-5.75, 3.57, 13.23], [-4.26, 1.27, 13.36], [-1.49, 1.27, 13.36], [-2.88, 5.69, 14.07], [-2.88, 4.16, 14.79], [-5.75, 7.44, 15.08], [-2.88, 6.9, 15.27], [-5.75, 2.36, 15.69], [-2.88, 1.83, 15.88], [-5.75, 5.1, 16.18], [-5.75, 3.57, 16.9], [-4.36, 0.19, 17.6], [-1.39, 0.19, 17.6], [-2.88, 5.69, 17.74], [-1.39, 3.39, 17.87], [-4.36, 3.39, 17.87], [-5.75, 0.0, 18.58], [-11.49, 6.28, 19.26], [-2.84, 1.74, 19.64], [-5.77, 1.21, 19.78], [-2.92, 4.47, 20.2], [-5.75, 3.94, 20.34], [-2.99, 7.2, 20.68], [-2.89, 5.68, 21.4], [-1.49, 2.29, 22.06], [-4.23, 2.09, 22.34], [-5.79, 7.7, 22.08], [-4.3, 5.44, 22.31], [-1.43, 5.52, 22.22], [-2.74, 2.0, 23.19], [-2.44, 0.49, 23.87], [-0.09, 4.02, 23.9], [-2.74, 3.29, 24.29], [-0.0, 6.04, 6.56], [-8.63, 5.35, 7.08], [-0.01, 1.01, 7.34], [-0.0, 7.21, 7.78], [-10.06, 3.78, 8.65], [-7.2, 3.78, 8.65], [-8.63, 1.48, 8.8], [-7.16, 6.94, 8.76], [-10.1, 6.94, 8.76], [-0.0, 3.59, 9.51], [-5.75, 2.08, 10.29], [-8.63, 5.32, 10.63], [-0.0, 4.79, 10.73], [-8.63, 0.26, 11.18], [-11.5, 7.52, 11.31], [-8.63, 2.97, 11.67], [-8.63, 1.45, 12.39], [-7.24, 5.88, 13.1], [-10.02, 5.88, 13.1], [-11.5, 3.57, 13.23], [-10.02, 1.27, 13.36], [-7.24, 1.27, 13.36], [-8.63, 5.69, 14.07], [-8.63, 4.16, 14.79], [-11.5, 7.44, 15.08], [-8.63, 6.9, 15.27], [-11.5, 2.36, 15.69], [-8.63, 1.83, 15.88], [-11.5, 5.1, 16.18], [-11.5, 3.57, 16.9], [-10.12, 0.19, 17.6], [-7.14, 0.19, 17.6], [-8.63, 5.69, 17.74], [-7.14, 3.39, 17.87], [-10.12, 3.39, 17.87], [-11.5, 0.0, 18.58], [-5.75, 6.3, 19.31], [-8.66, 1.72, 19.67], [-11.5, 1.18, 19.79], [-8.54, 4.48, 20.22], [-11.47, 3.95, 20.36], [-8.45, 7.19, 20.82], [-8.57, 5.63, 21.49], [-7.25, 2.05, 22.74], [-9.93, 2.29, 22.03], [-11.46, 7.81, 22.26], [-10.06, 5.48, 22.26], [-7.16, 5.36, 22.39], [-8.85, 2.03, 23.35], [-9.33, 0.53, 23.98], [-5.5, 3.91, 23.99], [-9.08, 3.31, 24.42], [-6.06, 7.54, 44.61], [-7.98, 5.58, 43.85], [-9.9, 3.64, 43.12], [-7.98, 5.6, 41.25], [-9.9, 3.64, 40.5], [-7.97, 5.6, 39.77], [-6.06, 7.55, 37.87], [-7.97, 5.6, 37.13], [-9.89, 3.65, 36.38], [-7.97, 5.6, 34.49], [-9.89, 3.65, 33.74], [-7.97, 5.6, 33.0], [-6.06, 7.55, 31.1], [-8.01, 5.63, 30.38], [-9.9, 3.66, 29.63], [-7.96, 5.64, 27.75], [-9.75, 3.62, 27.01], [-7.89, 5.56, 26.26], [-2.23, 7.54, 44.61], [-4.15, 5.58, 43.85], [-6.06, 3.64, 43.12], [-4.15, 5.6, 41.25], [-6.06, 3.64, 40.5], [-4.14, 5.6, 39.77], [-2.22, 7.55, 37.87], [-4.14, 5.6, 37.13], [-6.06, 3.65, 36.38], [-4.14, 5.6, 34.49], [-6.06, 3.65, 33.74], [-4.14, 5.6, 33.0], [-2.22, 7.55, 31.1], [-4.11, 5.61, 30.37], [-6.03, 3.68, 29.66], [-4.15, 5.62, 27.55], [-6.13, 3.6, 27.29], [-4.39, 5.43, 26.09], [-9.9, 7.54, 44.61], [-0.31, 5.58, 43.85], [-2.23, 3.64, 43.12], [-0.31, 5.6, 41.25], [-2.23, 3.64, 40.5], [-0.3, 5.6, 39.77], [-9.89, 7.55, 37.87], [-0.3, 5.6, 37.13], [-2.22, 3.65, 36.38], [-0.3, 5.6, 34.49], [-2.22, 3.65, 33.74], [-0.3, 5.6, 33.0], [-9.89, 7.55, 31.1], [-0.31, 5.62, 30.3], [-2.22, 3.66, 29.62], [-0.34, 5.74, 27.46], [-2.32, 3.64, 26.96], [-0.27, 5.47, 26.0], [-6.06, 3.64, 44.61], [-7.98, 1.68, 43.85], [-9.9, 7.55, 43.12], [-7.98, 1.69, 41.25], [-9.9, 7.54, 40.5], [-7.97, 1.69, 39.77], [-6.06, 3.65, 37.87], [-7.97, 1.69, 37.13], [-9.89, 7.55, 36.38], [-7.97, 1.69, 34.49], [-9.89, 7.55, 33.74], [-7.97, 1.69, 33.0], [-6.06, 3.65, 31.1], [-8.0, 1.66, 30.41], [-9.92, 7.55, 29.61], [-7.93, 1.62, 27.86], [-9.8, 7.62, 26.66], [-7.84, 1.69, 26.38], [-2.23, 3.64, 44.61], [-4.15, 1.68, 43.85], [-6.06, 7.55, 43.12], [-4.15, 1.69, 41.25], [-6.06, 7.54, 40.5], [-4.14, 1.69, 39.77], [-2.22, 3.65, 37.87], [-4.14, 1.69, 37.13], [-6.06, 7.55, 36.38], [-4.14, 1.69, 34.49], [-6.06, 7.55, 33.74], [-4.14, 1.69, 33.0], [-2.22, 3.65, 31.1], [-4.11, 1.67, 30.37], [-6.01, 7.51, 29.63], [-4.19, 1.67, 27.72], [-6.07, 7.52, 27.07], [-4.32, 1.76, 26.24], [-9.9, 3.64, 44.61], [-0.31, 1.68, 43.85], [-2.23, 7.55, 43.12], [-0.31, 1.69, 41.25], [-2.23, 7.54, 40.5], [-0.3, 1.69, 39.77], [-9.89, 3.65, 37.87], [-0.3, 1.69, 37.13], [-2.22, 7.55, 36.38], [-0.3, 1.69, 34.49], [-2.22, 7.55, 33.74], [-0.3, 1.69, 33.0], [-9.89, 3.65, 31.1], [-0.31, 1.68, 30.3], [-2.23, 7.54, 29.61], [-0.33, 1.72, 27.56], [-2.24, 7.67, 26.58], [-0.27, 1.87, 26.07]], "largest_force_eV_per_A": 0.046}, "run_times": ["structure search with the learned potential PET-MAD and D3 (212 atoms): 461 s on 16 vCPUs (AMD EPYC).", "r²SCAN+rVV10 potentials and edges of a bulk crystal in our DFT code, 2 runs (3 to 13 atoms): 4 to 8 s each on 16 vCPUs (AMD EPYC, Intel Xeon).", "HSE06 band edges of a bulk crystal in our DFT code, 2 runs (3 to 13 atoms): 8 to 15 s each on 16 vCPUs (AMD EPYC).", "r²SCAN+rVV10 relaxation of a slab in our DFT code, 3 runs (104 to 212 atoms): 67 to 622 s each on 16 vCPUs (AMD EPYC, Intel Xeon).", "r²SCAN+rVV10 single point of a slab in our DFT code, 3 runs (104 to 212 atoms): 72 to 382 s each on 16 vCPUs (AMD EPYC, Intel Xeon)."]}